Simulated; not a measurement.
{"formula": "La2NiGa8", "space_group": "P4/mmm", "property": "plasma frequency and Fermi velocity", "method": {"name": "r²SCAN", "program": "The DFT code and BoltzTraP2 26.3.1", "known_error": "In our tests on 28 metals, its plasma frequencies missed the measured ones by 13% in the median and were mostly too high, most of all in the magnets Fe and FeSn, at 1.7 and 2.6 times the measured."}, "notes": ["BoltzTraP2 interpolated the bands from 1518 irreducible k-points. The sums over the Fermi surface are at 300 K, without spin–orbit coupling. The plasma frequency is Drude's, unscreened. All electrons are taken to have one mean free path λ, which isn't calculated. Correlations that make electrons heavier are left out."], "structure": {"cell": {"a": 4.365, "c": 11.478}, "sites": [["La", "2g", 0, 0, 0.3026], ["Ni", "1a", 0, 0, 0], ["Ga", "2e", 0, 0.5, 0.5], ["Ga", "2h", 0.5, 0.5, 0.2872], ["Ga", "4i", 0, 0.5, 0.1114]], "relaxed_in": "r²SCAN", "starting_structure": "a guess, made by putting other elements into a known structure and scaling its cell"}, "values": {"plasma_frequency_eV": 4.49, "rms_fermi_velocity_1e5_m_per_s": 6.15, "resistivity_times_mean_free_path_1e-16_ohm_m2": 16.3, "lowest_plasma_frequency_eV": 3.07, "highest_plasma_frequency_eV": 5.06, "resistivity_times_mean_free_path_along_best_axis_1e-16_ohm_m2": 13.1, "resistivity_times_mean_free_path_along_worst_axis_1e-16_ohm_m2": 31.7}, "ground_state": {"method": "r²SCAN", "program": "dft", "energy_above_hull_meV_per_atom": 164, "magnetic_order": "none"}, "notes_on_the_results": {"notes": ["The plasma frequency is 5.06 eV in the ab plane and 3.07 along c, with a root mean square of 4.49. On their own k-mesh, these sums have 0.41 states per eV and atom at the Fermi level.", "The resistivity times λ is 13.1 × 10⁻¹⁶ Ω m² in the ab plane and 31.7 along c, with a harmonic mean of 16.3."]}, "run_times": {"this_property": ["r²SCAN single point with band energies (11 atoms, 196 k-points, bands at 45 k-points): 10 s on 4 vCPUs (AMD EPYC).", "r²SCAN single point with band energies, 8 runs (11 atoms, 196 k-points): from 10 s (bands at 243 k-points) to 36 s (bands at 1,518 k-points) on 16 vCPUs, summing to 2.5 min.", "BoltzTraP2, band interpolation and Boltzmann transport, 5 runs (11 atoms, 6 bands): from 5 s (45 irreducible k-points) to 17 s (1,518 irreducible k-points) on 4 vCPUs (Intel Xeon), summing to 40 s.", "Together these used 44 vCPU-minutes."]}}